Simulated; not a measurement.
{"film": "amorphous In–Zn oxide (In:Zn = 1:2)", "defect": "a doubly ionised oxygen vacancy", "series": "Oxygen vacancies in whole cells of amorphous In–Ga–Zn oxides, from film to film", "method": "Plane-wave PAW DFT in our DFT code, at the one k-point (¼, ¼, ¼) and at the film's own fixed lattice. r²SCAN found the structures, with the middle of a smooth cutoff at 330 eV in the searches and then at 540 eV. HSE06, DD-PBE0 and HISS are single points at those structures, at 510 eV. DD-PBE0 has 1/ε∞ = 0.249 of exact exchange, by the film's calculated ε∞, and HISS is a double range-separated hybrid. An even number of electrons was relaxed without spin, and then tested for a lower magnetic state in r²SCAN, but not in the hybrids. \"HSE06, relaxed\" has each structure converged again in HSE06. The search alone was at the k-point (½, ½, ½). A site is named by the metals about its O in the perfect film. A vacancy's site is the O's place that is left over when all O are matched to those by the least movement. The vacancy was relaxed at every O, and again with each near O halfway into it. Further starts came from a learned potential, which relaxed nine hard shakes at every O, and annealed the 16 lowest sites for 16 ps at up to 900 K. The neutral vacancy was relaxed at every O and about the lowest ionised forms, with metals drawn together, but had no anneal of its own, which may raise the level. A neutral form counts only if it keeps its electrons, though one that gives them to the conduction band may lie lower. A minimum or a hop wasn't kept if its atoms that move over 0.5 Å (16 or more, for a neutral form) form a chain across the cell, and so join their own images. A glass can relax for good when it's disturbed. So at low or limiting minima the defect was undone and the film relaxed, and any gain of over 0.05 eV was added back there, and at each minimum that is nearer to that film than to the first. That test can miss a gain, so a low site may still owe some of its depth to one. It can also find a gain that a form hadn't taken, which puts that form too high. A vacancy's O was put back in its own place and in other holes, 24 of them for the lowest sites. Hops between those minima were then tried in rounds, the likeliest to carry the flow first, by nudged elastic bands, and each saddle was converged and relaxed down both sides. It gets the lesser of their gains, and lies no lower than either. A converged elastic band also joins its own ends, at its top, and a low one that failed to was run longer, with twice the images. A band can step over a narrow saddle or a gain, or pass through a minimum or a hop that spans the cell, and so may join its ends too low. A minimum's chain across the cell was counted from the first film. But once the search had ended, up to two refused minima of charge +2 were tested further, if they lay over 0.05 eV under the lowest and had no chain as counted from a film that had relaxed for good. Each was kept if it stayed that low after more tests for a gain, and also after allowing for its change against plain vacancies in a cell four times as large. A gain that those tests found was also added back at any kept minimum that is nearer to its film than to every earlier one. The long-range barrier is the top of the lowest way that was found from a site to its own periodic image, over the cell's lowest site, without the zero-point energy. The diffusivity D is that of one defect in equilibrium on the whole periodic network, as the mean of three axes. The search aims at the lowest way in any direction, so D is often that of one channel, which repeats from cell to cell. Rates are from harmonic transition-state theory with quantum modes and no thermal expansion, times Skodje and Truhlar's tunnelling factor for a parabolic barrier. A prefactor is one saddle's rate divided by exp(−barrier/kT), so it includes the zero-point energy, which the barrier leaves out. Every method's rate has r²SCAN's prefactor, in which any other mode within 15 cm⁻¹ of zero counts as 15. The modes are the whole cell's, at the search's settings. A site's share of the time includes its vibrations' free energy, and a rate from the lowest site counts only for that site's share. Only the sites and saddles that matter most were converged at 540 eV, and have their own hybrids and modes. The rest keep the search's energies, moved as those moved on average, though a hybrid can reorder them by a few tenths of an eV. A linear fit of ours, of the hybrids' energies to interatomic distances, then picked any further minima of charge +2 that a hybrid might put under the lowest, and up to three of those were converged too. One was passed over if it lay in another relaxed film, or if its own or a neighbour's undoing showed a gain in r²SCAN, or by that fit one of over half its depth in a hybrid. No value is the fit's. It also picked saddles to converge, where their assumed heights made a hybrid's way across seem too low or too high. A step's free energy is never taken as lower than that of either end. Where unconverged minima more than halved D in that way, the weightiest were converged too. A missed hop would make D too low, and a missed deeper site too high. A real film also has rarer and deeper sites than one cell, and other defects that trap, so fewer defects should move more slowly there. A formation energy has the Fermi level at the same method's conduction edge, with the atoms at rest, counts O from ½O₂ and H from ½H₂, and has Kumagai and Oba's correction for a charge's images, as the mean over the cell's converged structures at that charge. The level is the Fermi level at which the lowest forms that were found at the two charges tie, wherever they lie in the cell. It's counted from that edge, so one in the gap is negative. D is the vacancy's, as the net flow of O that it carries, and not a tracer's. D at the edge is for the Fermi level at the conduction edge, if the ionised vacancy freely becomes the cell's lowest neutral one, which is assumed not to move. That one's hops would raise it, and a lower neutral form would lower it. It leaves out the charge +1, and the change in vibrations between those two. In, Ga and Zn count as bonded to O within 2.65, 2.35 and 2.5 Å, and to H within 2.45, 2.2 and 2.25. A bond to O is broken or made if it passes that by 0.15 Å on both sides.", "film's_making": "The film is modelled by 7 cubic, periodic and stoichiometric cells of 156 atoms, with no surface and no hydrogen of their own. A learned potential cooled each from a melt, at 10 K/ps from 1,900 to 700 K, at no pressure. 1 more of this film's cells was dropped for beginning to crystallise. r²SCAN relaxed the cells to zero pressure, though a cube keeps a shear stress of about 1 GPa, and aged them: it put a vacancy (neutral, and +2) or a proton at each O, or a hydride beside each metal atom, relaxed, undid that and relaxed again, and kept any form that was over 0.04 eV lower with no O–O or metal–metal bond. A wider search can still find lower ones. A sputtered or ALD film isn't made so, and its structure may differ.", "known_errors": "An ionised vacancy's change fills much of so small a cell, so one cell's figures are rough. In six cells of different compositions, r²SCAN's search went on with more starts at every O, about 65% more hops and a longer anneal at 1,000 K. That found a lower way across in three, by 0.10 to 0.32 eV, and moved the barrier by 0.13 eV (root mean square; 9%) and D at 300 °C by 0.9 of a decade. In 12 cells the lowest site and the two weightiest saddles were converged again in a cell eight times as large, in r²SCAN at the lower cutoff and with no new search. The heights of 19 saddles moved by 0.27 eV (root mean square; 19% of the mean barrier), and by up to 0.8, while 5 didn't converge. None of those cells was of lowered density. A minimum that is nearer to several relaxed films than to the first takes the greatest of their gains, which may be too much. At the search's own sites every method takes r²SCAN's gain, which the lowest has in about a third of the cells. Some of a site's depth in a hybrid may be a gain of the film's that r²SCAN lacks. The remaining tests were of single hops in such films. At the full cutoff and with opposite finite differences, 12 hops' r²SCAN prefactors moved by 0.08 of a decade (root mean square; 20%), but the harmonic approximation itself wasn't tested. At the same structures, 31 r²SCAN barriers differed in VASP by 0.05 eV (root mean square; 6%). Against the RPA at the same structures, 36 barriers of defects with H were on average 12% lower in r²SCAN, and 7 to 8% in HSE06 and DD-PBE0, while HISS's scattered by 12%. For 24 of bare vacancies, the root mean square difference was 5% in HSE06 and DD-PBE0, 10% in r²SCAN and 14% in HISS.", "lab_check": "We found no measured barrier or rate that is known to be this defect's, so these values are unchecked. Models of films' anneals and transistors' drift that were built on like calculations have missed their tests against measurements.", "cell": {"name": "cell 6", "atoms": "In24 Zn48 O84", "side_Å": 12.61, "film's_density_g/cm³": 6.17, "defects_per_cm³": "5e+20"}, "search": "631 relaxations and 630 tried hops gave 464 minima and 321 saddles that were kept. Of those, 7 sites and 11 tops were converged at 540 eV and kept, which in r²SCAN at 300 °C have 99% of the defect's time and 68% of the resistance. The main ones are given.", "lowest_sites": [{"site": "O 110 (In3Zn)", "film's_change": {"furthest_move": "O by 1.34 Å", "move_over_0.5_Å": "3 O and 3 Zn", "bonds_broken": "3 Zn–O", "bonds_made": "1 In–O and 3 Zn–O"}, "over_the_lowest_eV": {"r²SCAN": 0.0, "HSE06": 0.0, "DD-PBE0": 0.0, "HISS": 0.0, "HSE06, relaxed": 0.0}, "share_of_the_defect's_time_in_r²SCAN": {"100 °C": "1%", "400 °C": "0%"}}, {"site": "O 110 (In3Zn)", "film's_change": {"furthest_move": "O by 1.29 Å", "move_over_0.5_Å": "3 O and 2 Zn", "bonds_broken": "2 Zn–O", "bonds_made": "1 In–O and 2 Zn–O"}, "over_the_lowest_eV": {"r²SCAN": 0.04, "HSE06": 0.06, "DD-PBE0": 0.06, "HISS": 0.13, "HSE06, relaxed": 0.06}, "share_of_the_defect's_time_in_r²SCAN": {"100 °C": "1%", "400 °C": "0%"}}, {"site": "O 79 (In3Zn)", "film's_change": {"furthest_move": "O by 2.19 Å", "move_over_0.5_Å": "7 O, 5 Zn and 3 In", "bonds_broken": "3 In–O and 5 Zn–O", "bonds_made": "6 In–O and 5 Zn–O"}, "over_the_lowest_eV": {"r²SCAN": 0.13, "HSE06": 0.34, "DD-PBE0": 0.35, "HISS": 0.74, "HSE06, relaxed": 0.34}, "share_of_the_defect's_time_in_r²SCAN": {"100 °C": "84%", "400 °C": "86%"}, "notes": ["Here or in a minimum beside it the film itself has relaxed for good, for which 0.13 eV, from the search, was added to every method's energy."]}], "lowest_way_across_in_r²SCAN": {"steps": 13, "sites": "O 139 (In2Zn2), O 80 (Zn4), O 133 (In2Zn2), O 76 (Zn4), O 116 (In2Zn2), O 151 (In2Zn), O 139 (In2Zn2)"}, "limiting_steps": [{"step": "the film rearranges about the defect", "top": "a saddle", "sites": ["In2Zn2"], "O_moves_Å": 1.21, "film's_change": {"furthest_move": "O by 1.21 Å", "move_over_0.5_Å": "1 O and 1 Zn", "bonds_broken": "1 Zn–O", "bonds_made": "1 In–O and 1 Zn–O"}, "moving_O's_metals": "Zn at 1.80 Å (3 O), Zn at 1.93 Å (4 O), Zn at 2.06 Å (5 O)", "atoms_within_3.5_Å_of_the_moving_O_xyz": "O 0.00 0.00 0.00; Zn -0.98 -1.06 -1.08; Zn 1.29 -0.09 1.44; Zn 0.23 2.04 0.08; O -2.14 1.54 0.40; O 1.96 1.65 0.98; In -1.87 0.31 2.05; O -0.04 -0.15 3.02; O 2.01 -1.86 1.60; In 2.40 -2.25 -0.47; O -0.64 -2.86 -1.77; O -2.74 -0.98 -1.85", "imaginary_wavenumber_cm⁻¹": 92, "over_the_lowest_site_eV": {"r²SCAN": 1.22, "HSE06": 1.46, "DD-PBE0": 1.46, "HISS": 1.84, "HSE06, relaxed": 1.46}, "prefactor_from_r²SCAN's_lowest_site_THz": {"100 °C": 7100.0, "200 °C": 5100.0, "300 °C": 4200.0, "400 °C": 3800.0}, "share_of_the_network's_resistance_in_r²SCAN": {"100 °C": "61%", "400 °C": "20%"}, "sets_the_barrier_in": ["r²SCAN"]}, {"step": "O moves into the vacancy", "top": "a saddle", "sites": ["In2Zn2", "In2Zn"], "O_moves_Å": 1.63, "film's_change": {"furthest_move": "O by 1.63 Å", "move_over_0.5_Å": "1 O", "bonds_broken": "2 In–O", "bonds_made": "2 Zn–O"}, "moving_O's_metals": "In at 2.10 Å (4 O), In at 2.13 Å (5 O), Zn at 2.22 Å (4 O)", "atoms_within_3.5_Å_of_the_moving_O_xyz": "O 0.00 0.00 0.00; In -1.01 -1.82 0.29; In 0.37 1.56 1.40; Zn -0.76 1.39 -1.55; In 2.74 0.13 -0.22; O 0.28 2.72 -0.59; O -0.96 -2.30 -1.70; O 2.42 1.54 1.23; O -0.11 0.45 -3.13; O -0.99 0.95 2.86; Zn -2.60 0.73 1.67; Zn 0.32 -1.57 -3.07", "imaginary_wavenumber_cm⁻¹": 73, "over_the_lowest_site_eV": {"r²SCAN": 0.93, "HSE06": 1.0, "DD-PBE0": 1.0, "HISS": 1.14, "HSE06, relaxed": 0.99}, "prefactor_from_r²SCAN's_lowest_site_THz": {"100 °C": 46.0, "200 °C": 43.0, "300 °C": 42.0, "400 °C": 41.0}, "share_of_the_network's_resistance_in_r²SCAN": {"100 °C": "3%", "400 °C": "26%"}}, {"step": "the film rearranges about the defect", "top": "a saddle", "sites": ["In2Zn2"], "O_moves_Å": 0.82, "film's_change": {"furthest_move": "O by 0.82 Å", "move_over_0.5_Å": "1 O and 1 In", "bonds_broken": "1 In–O and 1 Zn–O", "bonds_made": "1 In–O"}, "moving_O's_metals": "Zn at 1.95 Å (4 O), Zn at 1.97 Å (4 O), In at 2.10 Å (5 O)", "atoms_within_3.5_Å_of_the_moving_O_xyz": "O 0.00 0.00 0.00; Zn 0.87 1.74 0.13; Zn -1.49 -0.83 -0.98; In 0.44 -0.78 1.89; In 1.76 -0.11 -1.98; O 1.86 1.06 1.71; O 2.35 -1.59 -0.73; O -2.66 -1.24 0.62; O -2.41 0.76 -1.72; O -0.65 -2.23 -2.10; Zn -0.95 2.06 -2.21; O 0.21 0.75 -3.11; O 0.07 3.15 -0.97; O 2.54 1.71 -1.30; O -0.72 -2.56 2.10; Zn -3.05 0.48 1.40", "imaginary_wavenumber_cm⁻¹": 44, "over_the_lowest_site_eV": {"r²SCAN": 1.23, "HSE06": 1.47, "DD-PBE0": 1.47, "HISS": 1.86, "HSE06, relaxed": 1.49}, "prefactor_from_r²SCAN's_lowest_site_THz": {"100 °C": 2500.0, "200 °C": 1700.0, "300 °C": 1400.0, "400 °C": 1300.0}, "share_of_the_network's_resistance_in_r²SCAN": {"100 °C": "10%", "400 °C": "2%"}}, {"step": "the film rearranges about the defect", "top": "a saddle", "sites": ["In2Zn"], "O_moves_Å": 0.84, "film's_change": {"furthest_move": "O by 0.84 Å", "move_over_0.5_Å": "2 O", "bonds_broken": "1 Zn–O", "bonds_made": "1 In–O"}, "moving_O's_metals": "Zn at 1.82 Å (3 O), Zn at 2.03 Å (4 O), Zn at 2.05 Å (4 O), Zn at 2.41 Å (5 O)", "atoms_within_3.5_Å_of_the_moving_O_xyz": "O 0.00 0.00 0.00; Zn -1.09 -1.28 -0.70; Zn 1.36 0.06 1.51; Zn 0.18 2.03 0.21; Zn 1.97 0.32 -1.35; O 2.09 1.45 0.33; O -2.32 1.40 0.62; In -1.73 0.37 2.28; O 1.72 -1.81 1.79; O 0.20 0.24 3.13; O 1.80 -1.58 -2.08; In 2.31 -2.39 -0.16; O -2.84 -1.09 -1.52; O -0.83 -2.99 -1.55; O 0.12 3.22 -1.36", "imaginary_wavenumber_cm⁻¹": 101, "over_the_lowest_site_eV": {"r²SCAN": 1.25, "HSE06": 1.35, "DD-PBE0": 1.35, "HISS": 1.54, "HSE06, relaxed": 1.34}, "prefactor_from_r²SCAN's_lowest_site_THz": {"100 °C": 340.0, "200 °C": 310.0, "300 °C": 290.0, "400 °C": 290.0}, "share_of_the_network's_resistance_in_r²SCAN": {"100 °C": "0%", "400 °C": "0%"}, "sets_the_barrier_in": ["HSE06", "DD-PBE0", "HISS", "HSE06, relaxed"]}], "long-range_barrier_eV": {"r²SCAN": 1.23, "HSE06": 1.35, "DD-PBE0": 1.35, "HISS": 1.54, "HSE06, relaxed": 1.34}, "its_range_across_methods": {"eV": 0.32, "percent_of_their_mean": 24}, "that_barrier_plus_the_lowest_site's_formation_energy_eV": {"r²SCAN": 3.1, "HSE06": 3.38, "DD-PBE0": 3.99, "HISS": 4.45, "HSE06, relaxed": 3.42}, "plainly_relaxed_vacancies_over_the_lowest_site_in_r²SCAN_eV": {"least": 0.34, "median": 1.19}, "level_(+2/0)_between_the_lowest_forms,_from_the_conduction_edge_eV": {"r²SCAN": 0.54, "HSE06": 0.33, "DD-PBE0": 0.03, "HISS": 0.08, "HSE06, relaxed": 0.31}, "diffusivity": {"100 °C": {"log10_of_D_in_cm²/s": {"r²SCAN": -16.8, "HSE06": -17.6, "DD-PBE0": -17.7, "HISS": -20.6, "HSE06, relaxed": -17.6}, "range_in_decades": 3.9, "log10_of_D_at_the_edge": "the same"}, "200 °C": {"log10_of_D_in_cm²/s": {"r²SCAN": -13.6, "HSE06": -14.0, "DD-PBE0": -14.0, "HISS": -16.2, "HSE06, relaxed": -14.0}, "range_in_decades": 2.5, "log10_of_D_at_the_edge": "the same"}, "300 °C": {"range_in_decades": 1.6, "log10_of_D_at_the_edge": "the same"}, "400 °C": {"log10_of_D_in_cm²/s": {"r²SCAN": -10.4, "HSE06": -10.2, "DD-PBE0": -10.2, "HISS": -11.3, "HSE06, relaxed": -10.1}, "range_in_decades": 1.2, "log10_of_D_at_the_edge": "the same"}}, "Arrhenius_fit_of_D": {"activation_energy_eV": {"r²SCAN": 1.06, "HSE06": 1.24, "DD-PBE0": 1.24, "HISS": 1.55, "HSE06, relaxed": 1.24}, "log10_of_D0_in_cm²/s": {"r²SCAN": -2.4, "HSE06": -0.9, "DD-PBE0": -0.8, "HISS": 0.3, "HSE06, relaxed": -0.8}}, "notes": ["The defect was undone at 30 minima of charge +2, and gains of up to 0.13 eV were added back at 18 of all 464."], "run_times": ["rough r²SCAN relaxations of a search, in our DFT code, 116 runs (156 atoms): 42 to 947 s each on 4 vCPUs (AMD EPYC, Intel Xeon).", "rough r²SCAN searches for saddles, from guesses or nudged elastic bands, with their descents, in our DFT code, 366 runs (155 atoms): 82 to 3,639 s each on 4 vCPUs (AMD EPYC, Intel Xeon).", "r²SCAN relaxation and single point, in our DFT code, 7 runs (155 atoms): 135 to 686 s each on 8 vCPUs (AMD EPYC, Intel Xeon).", "single points in HSE06, DD-PBE0, HISS, with the search for lower states, in our DFT code, 18 runs (155 atoms): 35 to 89 s each on one H100.", "HSE06 relaxation and single point, in our DFT code, 7 runs (155 atoms): 21 to 37 s each on one H100.", "the whole cell's rough r²SCAN force constants, by finite differences, in our DFT code, 16 runs (155 atoms): 110 to 190 s each on one H100.", "the whole cell's rough r²SCAN force constants, by finite differences, in our DFT code, 2 runs (155 atoms): 5,777 to 8,259 s each on 4 vCPUs (AMD EPYC).", "r²SCAN saddle search and single point, in our DFT code, 11 runs (155 atoms): 175 to 801 s each on 8 vCPUs (AMD EPYC, Intel Xeon).", "HSE06 saddle search and single point, in our DFT code, 11 runs (155 atoms): 26 to 63 s each on one H100.", "the molecule O₂ in each method, in our DFT code (2 atoms): 65 s on one H200."]}